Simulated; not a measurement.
{"formula": "Ba2AuGa5", "space_group": "Cmcm", "property": "plasma frequency and Fermi velocity", "method": {"name": "r²SCAN", "program": "The DFT code and BoltzTraP2 26.3.1", "known_error": "In our tests on 28 metals, its plasma frequencies missed the measured ones by 13% in the median and were mostly too high, most of all in the magnets Fe and FeSn, at 1.7 and 2.6 times the measured."}, "notes": ["BoltzTraP2 interpolated the bands from 261 irreducible k-points. The sums over the Fermi surface are at 300 K, without spin–orbit coupling. The plasma frequency is Drude's, unscreened. All electrons are taken to have one mean free path λ, which isn't calculated. Correlations that make electrons heavier are left out."], "caution": "The crystal's structure or ground state is in some doubt; see the notes after the results.", "values": {"plasma_frequency_eV": 2.67, "rms_fermi_velocity_1e5_m_per_s": 4.08, "resistivity_times_mean_free_path_1e-16_ohm_m2": 30.9, "lowest_plasma_frequency_eV": 1.92, "highest_plasma_frequency_eV": 2.98, "resistivity_times_mean_free_path_along_best_axis_1e-16_ohm_m2": 24.9, "resistivity_times_mean_free_path_along_worst_axis_1e-16_ohm_m2": 59.5}, "structure": {"cell": {"a": 4.391, "b": 19.898, "c": 9.298}, "sites": [["Ba", "4a", 0, 0, 0], ["Ba", "4c", 0, 0.2131, 0.25], ["Au", "4c", 0, 0.5702, 0.25], ["Ga", "4c", 0, 0.4256, 0.25], ["Ga", "8f", 0, 0.1654, 0.6155], ["Ga", "8f", 0, 0.3656, 0.5043]], "relaxed_in": "r²SCAN", "starting_structure": "a guess, made by putting other elements into a known structure and scaling its cell"}, "ground_state": {"method": "r²SCAN", "program": "dft", "energy_above_hull_meV_per_atom": 44, "magnetic_order": "none"}, "notes_on_the_results": {"notes": ["The plasma frequency is 2.98 eV along a, 2.97 along c and 1.92 along b, with a root mean square of 2.67. On their own k-mesh, these sums have 0.42 states per eV and atom at the Fermi level.", "The resistivity times λ is 24.9 × 10⁻¹⁶ Ω m² along c, 25.0 along a and 59.5 along b, with a harmonic mean of 30.9.", "The remaining notes are on the crystal's structure and ground state.", "The crystal's relaxation moved far from the starting structure."]}, "run_times": {"this_property": ["r²SCAN single point with band energies, 5 runs (16 atoms, 144 k-points): from 9 s (bands at 45 k-points) to 59 s (bands at 320 k-points) on 16 vCPUs, summing to 2.6 min.", "BoltzTraP2, band interpolation and Boltzmann transport, 3 runs (16 atoms, 8 bands): from 2 s (45 irreducible k-points) to 3 s (261 irreducible k-points) on 4 vCPUs (Intel Xeon), summing to 7 s.", "Together these used 42 vCPU-minutes."]}}